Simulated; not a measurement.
{"formula": "La6NiGe2S14", "space_group": "P3", "property": "orbital make-up of the electronic states", "method": {"name": "r²SCAN, with Löwdin's projections of the states", "program": "our DFT code", "known_error": "In our tests on 61 crystals, our DFT code and VASP agreed within 0.05 eV on a centre and 1 point on a share nine times in ten, but another choice of orbitals often changes a share by 10 to 60% of itself, and typically moves a centre by 0.1 eV, or by 0.3 for an early metal's d and 0.7 for a metal's p."}, "notes": ["Our DFT code projects the states on free atoms' orbitals, made orthogonal by Löwdin's method, and our own script averages over energy, so counts and shares are approximate.", "A shell's centre is the mean energy of the middle 80% of its filled states, over all its element's atoms, and its marks are the means around their 10% and 90% points. Its count includes its share of the bonds, so a formally empty shell has one too.", "Energies are from the valence-band top, and states are counted down to −12 eV, or −17 for La 5d, Ge 4s, Ge 4p and S 3p. A shell may have gaps between its marks, so its centre is a mean and needn't be a level. Weight in a distant band can pull a mark far out, and the centre too.", "The shares of the highest filled and the lowest empty state are means over any states that are degenerate with them. Those within 0.3 eV can differ, since a flatter band nearby can outweigh that state.", "The rest of the states lies in shells that aren't named, such as most elements' outer s, or in no orbital, as between the atoms. Most metals' empty p shells aren't projected on, so their neighbours' counts and shares take in part of that weight.", "The d shell of La is wide enough to take in part of the neighbours' states, so its weight in the filled states can be too high.", "The f shell of La is empty in the free atom, so its count is mixed in from other states, and its weight in the filled states depends much on the projection.", "r²SCAN puts the empty f levels of La too low, so their share of the lowest empty states can be too high.", "The remaining notes are on the crystal's structure and ground state.", "r²SCAN can choose the wrong magnetic order, or give one to a crystal that really has none."], "caution": "The crystal's structure or ground state is in some doubt; see the notes after the results.", "structure": {"cell": {"a": 10.337, "c": 5.851}, "sites": [["La", "3d", 0.1253, 0.3553, 0], ["La", "3d", 0.3545, 0.2277, 0.5008], ["Ni", "1a", 0, 0, 0.2329], ["Ge", "1b", "1/3", "2/3", 0.5802], ["Ge", "1c", "2/3", "1/3", 0.0862], ["S", "1b", "1/3", "2/3", 0.2082], ["S", "1c", "2/3", "1/3", 0.7137], ["S", "3d", 0.0857, 0.2374, 0.4669], ["S", "3d", 0.1074, 0.5869, 0.7278], ["S", "3d", 0.2378, 0.155, 0.0029], ["S", "3d", 0.5226, 0.1071, 0.2328]], "relaxed_in": "r²SCAN", "starting_structure": "a guess, made by putting other elements into another crystal's structure, and relaxing or resizing it with learned potentials"}, "values": {"filled_shells": {"La 5d": {"electrons_per_atom": 1.7, "centre_eV": null, "lower_mark_eV": null, "upper_mark_eV": -1.2}, "La 4f": {"electrons_per_atom": 0.2, "centre_eV": -1.53, "lower_mark_eV": -4.1, "upper_mark_eV": -0.5}, "Ni 3d": {"electrons_per_atom": 8.5, "centre_eV": -2.1, "lower_mark_eV": -3.8, "upper_mark_eV": -0.7}, "Ge 4s": {"electrons_per_atom": 1.2, "centre_eV": -10.16, "lower_mark_eV": -14.0, "upper_mark_eV": -6.8}, "Ge 4p": {"electrons_per_atom": 2.2, "centre_eV": null, "lower_mark_eV": null, "upper_mark_eV": -3.0}, "S 3p": {"electrons_per_atom": 4.7, "centre_eV": -2.19, "lower_mark_eV": -4.5, "upper_mark_eV": -0.8}}, "shares_within_0.3_eV_of_the_valence_band_top_percent": {"S 3p": 78, "Ni 3d": 13, "La 5d": 4, "La 4f": 3, "the rest": 3}, "shares_within_0.3_eV_of_the_conduction_band_bottom_percent": {"Ni 3d": 64, "S 3p": 20, "La 5d": 8, "La 4f": 4, "Ge 4s": 1, "the rest": 4}, "shares_of_the_highest_filled_state_percent": {"S 3p": 79, "Ni 3d": 12, "La 5d": 4, "La 4f": 1, "the rest": 3}, "shares_of_the_lowest_empty_state_percent": {"Ni 3d": 63, "S 3p": 18, "La 5d": 11, "La 4f": 3, "Ge 4s": 1, "the rest": 3}, "other_spins_edge_below_the_valence_band_top_eV": 0.12, "other_spins_edge_above_the_conduction_band_bottom_eV": 0.53, "top_and_bottom_have_opposite_spins": true}, "ground_state": {"method": "r²SCAN", "program": "our DFT code", "energy_above_hull_meV_per_atom": 0, "magnetic_order": "ferromagnetic", "kind_of_order_is_decided_in_this_method": false}, "notes_on_the_results": {"notes": ["Part of La 5d lies far down, among the s bands, which pull its lower mark down to −11.8 eV, and can pull its centre too, which comes out at −3.55 eV, so neither is given as a value.", "Part of Ge 4p lies far down, among the s bands, which pull its lower mark down to −12.5 eV, and can pull its centre too, which comes out at −6.59 eV, so neither is given as a value.", "The remaining notes are on the crystal's structure and ground state.", "The magnetic order is undecided, since the lowest states are too close to rank with confidence.", "The gap depends on the order: in r²SCAN and on the same k-points, another state, with opposed spins and no net moment, has a gap that is 0.11 eV wider.", "Without a U, the gap in r²SCAN of a compound with moments on an open d shell can be several times too narrow."]}, "run_times": {"this_property": ["Our DFT code, r²SCAN single point with density of states (23 atoms, 45 k-points, 490-point k-mesh for the density of states, spin-polarised): 3.0 min on 16 vCPUs (AMD EPYC)."]}}